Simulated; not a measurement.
{"property": "segregation of a dopant, solute or vacancy to a planar fault", "host": "ZnSe", "host_structure": "zinc-blende", "fault": "coherent twin boundary on (1 1 1)", "guest": "interstitial Cu, at a charge of +1", "series": ["Interstitials at the coherent twin boundary on (1 1 1) in zinc-blende ZnSe"], "definition": "A segregation energy is that of the cell with the guest at a site, less that with it at the reference, 6.2 Å from the fault's middle. A negative one means that the fault binds the guest. The twin is a rotated one, which keeps the crystal's polarity. The cell has a uniform background of opposite charge, and no free carriers. The record is for this charge alone, which needn't be the stable one. The fault is polar: in r²SCAN an electron's potential energy steps by +0.006 eV across it, as the height rises towards the cation face. So a positive guest lies 0.006 eV higher anywhere below the fault, until free carriers screen the step. Its energies are shifted to count from the crystal on the other side, with the repeated cell's own field taken out. Every method takes r²SCAN's step, so they agree more than they otherwise would.", "method": "r²SCAN, with plane waves and PAW, in a fixed periodic cell of 240 sites, in which the faults lie 16 Å apart and the guest 13.9 Å from its images. The learned potential PET-MAD, which knows no charge, relaxed 29 starts, in the empty spheres and bonds near the fault and far from it. r²SCAN relaxed every atom from 21 starts, among them the potential's lowest forms, shaken and without symmetry. The plane waves faded out smoothly about a cutoff of 450 eV, with Gaussian smearing of 0.01 eV, and energies are taken to zero width. The k-mesh was 2×2×1, shifted off Γ. The DFT code's search for lower electronic states ran on each final structure, and included magnetic ones. HSE06 and PBEsol repeated the main sites as single points on r²SCAN's structures, at 360 and 360 eV. The structures were scaled by 0.994 for PBEsol, which brings the pure host to that functional's own volume. There is no spin–orbit coupling, and no vibration or temperature. Neighbours are listed out to 2.99 Å, or to 1.22 times the nearest one's distance if that is more.", "known_errors": "No segregation energy has been checked against a measurement. Wider or longer cells moved ten guests' energies by 0.003 eV (3%) on average, and at most by 0.019. A search with about three times the starts, and harder shakes, changed one of 32 cases drawn at random by over 0.01 eV: an interstitial H, by 0.08. None of those guests had a lone pair.", "segregation_energy_on_the_lowest_site_found_in_the_fault's_own_layers_eV": {"r2SCAN": -0.001, "HSE06": -0.001, "PBEsol": -0.001}, "agreement": "Every method is within 0.01 of zero.", "lowest_site_near_the_fault": {"height_ang": 3.67, "segregation_energy_eV": {"r2SCAN": -0.004, "HSE06": -0.004, "PBEsol": -0.004}}, "sites": [{"height_ang": 0.03, "segregation_energy_eV": {"r2SCAN": 0.059}, "r2SCAN": {"neighbours_ang": "1 Se at 2.359, 2 Se at 2.399, 1 Zn at 2.452, 2 Zn at 2.532", "bader_charge_e": 0.32, "gap_on_a_mesh_that_misses_the_band_edges_eV": 2.32}}, {"height_ang": 1.36, "segregation_energy_eV": {"r2SCAN": 0.017}, "r2SCAN": {"neighbours_ang": "3 Se at 2.382, 3 Zn at 2.555", "bader_charge_e": 0.33, "gap_on_a_mesh_that_misses_the_band_edges_eV": 2.28}}, {"height_ang": -2.89, "segregation_energy_eV": {"r2SCAN": -0.001, "HSE06": -0.001, "PBEsol": -0.001}, "r2SCAN": {"neighbours_ang": "1 Se at 2.478, 3 Se at 2.494, 3 Zn at 2.888, 3 Zn at 2.916", "bader_charge_e": 0.39, "gap_on_a_mesh_that_misses_the_band_edges_eV": 2.32}}, {"height_ang": 3.67, "segregation_energy_eV": {"r2SCAN": -0.004, "HSE06": -0.004, "PBEsol": -0.004}, "r2SCAN": {"neighbours_ang": "1 Se at 2.482, 3 Se at 2.493, 3 Zn at 2.891, 3 Zn at 2.909", "bader_charge_e": 0.39, "gap_on_a_mesh_that_misses_the_band_edges_eV": 2.31}}, {"height_ang": -6.16, "role": "the reference", "stands_at_eV": 0.006, "r2SCAN": {"neighbours_ang": "1 Se at 2.479, 3 Se at 2.494, 3 Zn at 2.888, 3 Zn at 2.912", "bader_charge_e": 0.39, "gap_on_a_mesh_that_misses_the_band_edges_eV": 2.31}}, {"height_ang": 6.94, "segregation_energy_eV": {"r2SCAN": 0.0}, "r2SCAN": {"neighbours_ang": "1 Se at 2.480, 3 Se at 2.494, 3 Zn at 2.888, 3 Zn at 2.912", "bader_charge_e": 0.39, "gap_on_a_mesh_that_misses_the_band_edges_eV": 2.32}}], "clean_fault_r2SCAN": {"energy_mJ_per_m2": 9.2, "expansion_along_the_normal_ang": 0.012, "volume_for_each_site_ang3": 22.76}, "perfect_crystal_r2SCAN": {"space_group": "F-43m (216)", "unstrained_cell_to_which_the_indices_refer": {"a_ang": 5.667, "b_ang": 5.667, "c_ang": 5.667, "alpha": 90.0, "beta": 90.0, "gamma": 90.0}, "bulk_modulus_at_fixed_shape_and_sites_GPa": 65, "unstrained_gap_eV": 1.88}, "structures_r2SCAN": {"about": "The atoms are those nearest the guest, in Å from it, with z along the fault's normal.", "cell_ang": [[12.021, -6.94, 0.0], [0.0, 13.88, 0.0], [0.0, 0.0, 32.739]], "at_a_height_of_-2.89_ang": ["Cu 0.000 0.000 0.000", "Se 0.000 0.002 -2.478", "Se -2.031 -1.171 0.850", "Se 2.031 -1.171 0.850", "Se 0.000 2.346 0.850", "Zn -2.048 -1.181 -1.656", "Zn 2.048 -1.181 -1.656", "Zn 0.000 2.366 -1.657", "Zn 0.000 -2.363 1.707", "Zn 2.048 1.184 1.707", "Zn -2.048 1.184 1.707"], "at_the_reference": ["Cu 0.000 0.000 0.000", "Se 0.000 0.000 -2.479", "Se -2.031 -1.173 0.849", "Se 0.000 2.345 0.849", "Se 2.031 -1.173 0.849", "Zn -2.049 -1.183 -1.658", "Zn 0.000 2.365 -1.658", "Zn 2.048 -1.183 -1.658", "Zn 2.048 1.182 1.700", "Zn 0.000 -2.365 1.700", "Zn -2.048 1.182 1.700"]}, "run_times": ["r²SCAN relaxation of the perfect crystal, in the DFT code (2 atoms): 9 s on 8 vCPUs (AMD EPYC).", "r²SCAN relaxation of a fault, with single points of it and of the perfect crystal, in the DFT code, 2 runs (20 to 44 atoms): 309 to 900 s each on 16 vCPUs (Intel Xeon).", "a search of a guest's sites and forms on the learned potential PET-MAD (240 atoms): 227 s on 16 vCPUs (Intel Xeon).", "r²SCAN runs of the wide cell without a guest, in the DFT code, 2 runs (240 atoms): 102 to 770 s each on 16 vCPUs (Intel Xeon).", "r²SCAN relaxation and single point of a guest at one site, in the DFT code, 6 runs (241 atoms): 1,437 to 4,359 s each on 16 vCPUs (AMD EPYC, Intel Xeon).", "r²SCAN relaxation and single point of a guest at one site, in the DFT code, 14 runs (241 atoms): 634 to 1,951 s each on 32 vCPUs (AMD EPYC, Intel Xeon).", "r²SCAN relaxation and single point of a guest at one site, in the DFT code (241 atoms): 46 s on one H100.", "HSE06 single points on r²SCAN's structures, in the DFT code (241 atoms): 143 s on one H100.", "PBEsol search for the perfect crystal's volume, in the DFT code (2 atoms): 4 s on 8 vCPUs (AMD EPYC).", "PBEsol single points on r²SCAN's structures, in the DFT code, 3 runs (241 atoms): 771 to 1,525 s each on 16 vCPUs (Intel Xeon)."]}